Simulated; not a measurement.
{"formula": "Nb3P6TeO24", "space_group": "R3", "property": "magnetic ordering temperature, exchange couplings and magnons", "method": {"name": "r²SCAN fit to collinear orders' energies, with a classical Monte Carlo", "program": "The DFT code and UppASD 6.0.2", "known_error": "On insulators in our tests, it came within a quarter of the measured ordering temperature for 8 of 17, and was mostly too high."}, "notes": ["These values belong to the calculated collinear order, which may well not be the real one, and another order would have others.", "The couplings are from the energies of collinear orders, with the relaxed crystal held. 6 runs were made, in cells of up to 68 atoms. The k-meshes have 24 to 25 points.", "The Curie–Weiss temperature is much rougher than an ordering temperature, and can have the wrong sign where couplings compete.", "With the same couplings, quantum spins S would have mean-field and Curie–Weiss temperatures (S + 1)/S times as large as these classical ones.", "An element's sites are numbered as they come in the structure.", "The values leave out spin–orbit coupling.", "The remaining notes are on the crystal's structure and ground state.", "r²SCAN can choose the wrong magnetic order, or give one to a crystal that really has none."], "caution": "Some of these results are doubtful; see the notes after them.", "values": {"curie_temperature_K": null}, "structure": {"cell": {"a": 8.745, "c": 22.347}, "sites": [["Nb", "3a", 0, 0, 0], ["Nb", "3a", 0, 0, 0.2158], ["Nb", "3a", 0, 0, 0.4968], ["P", "9b", -0.0025, 0.2804, 0.6065], ["P", "9b", 0.0161, 0.7344, 0.1055], ["Te", "3a", 0, 0, 0.7128], ["O", "9b", 0.0123, 0.1893, 0.5498], ["O", "9b", 0.0194, 0.8306, 0.1636], ["O", "9b", 0.0751, 0.8601, 0.0521], ["O", "9b", 0.0777, 0.8333, 0.7642], ["O", "9b", 0.1449, 0.476, 0.9305], ["O", "9b", 0.1556, 0.6765, 0.1142], ["O", "9b", 0.187, 0.45, 0.325], ["O", "9b", 0.1751, 0.4437, 0.619]], "relaxed_in": "r²SCAN", "starting_structure": "a guess, made by putting other elements into another crystal's structure, and relaxing or resizing it with learned potentials"}, "ground_state": {"method": "r²SCAN", "program": "dft", "energy_above_hull_meV_per_atom": 14, "magnetic_order": "ferromagnetic"}, "notes_on_the_results": {"notes": ["The fit is too poor for any of the figures below to be given as a value. Such a misfit comes from couplings of more than two spins, from orbitals that are filled differently in different orders, or from longer couplings than could be fitted.", "They are fitted to E = −Σ J e·e over pairs of unit vectors, so a positive J favours parallel spins. There are 2 couplings, out to 9.0 Å, which take in those of longer bonds. Of the couplings, 1 is too small to tell from none, and taken as none. The fit misses the energies by 0.28 meV per spin, where those energies span 4.4 meV per spin. The spins are Nb1 1.0 μB, by the orders' net moments.", "The chief couplings in meV, each with the first atom's number of such neighbours: Nb1–Nb1 +0.69 (6 at 9.00 Å).", "All of one atom's couplings add up to: Nb1 +4.17 meV.", "In the model this order is stable against every small turn, so no spiral, canting or other order lies lower.", "In a classical Monte Carlo (UppASD) it orders at 12 K, against 16 K in mean field. The order's stiffness depends on distant couplings, which stand in for all longer ones, so the Monte Carlo's figure is rough. The Curie–Weiss temperature is +16 K.", "Magnons, by UppASD's linear spin-wave theory without anisotropy: their band is 17 meV wide, and the stiffness D of ħω = Dq² is 87 meV Å², the geometric mean of three principal values that run from 53 to 230. That is an exchange stiffness A of 0.07 pJ/m. But the long waves depend too much on distant couplings for that to be given as a value.", "The remaining notes are on the crystal's structure and ground state.", "Without a U, the gap in r²SCAN of a compound with moments on an open d shell can be several times too narrow."]}, "run_times": {"this_property": ["r²SCAN single point, 6 runs (68 atoms, spin-polarised): from 35 s (25 k-points) to 2.1 min (24 k-points) on 16 vCPUs (AMD EPYC), summing to 7.5 min.", "UppASD, classical Heisenberg Monte Carlo temperature scan with the model's ground state and spin waves (1 spin and 3 couplings per cell, supercells of some thousands of spins): 22 s on 16 vCPUs (AMD EPYC).", "Together these used 2.1 vCPU-hours."]}}